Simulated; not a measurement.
{"formula": "La3Sc2S7", "space_group": "Cm", "property": "orbital make-up of the electronic states", "method": {"name": "r²SCAN, with Löwdin's projections of the states", "program": "our DFT code", "known_error": "In our tests on 61 crystals, our DFT code and VASP agreed within 0.05 eV on a centre and 1 point on a share nine times in ten, but another choice of orbitals often changes a share by 10 to 60% of itself, and typically moves a centre by 0.1 eV, or by 0.3 for an early metal's d and 0.7 for a metal's p."}, "notes": ["Our DFT code projects the states on free atoms' orbitals, made orthogonal by Löwdin's method, and our own script averages over energy, so counts and shares are approximate.", "A shell's centre is the mean energy of the middle 80% of its filled states, over all its element's atoms, and its marks are the means around their 10% and 90% points. Its count includes its share of the bonds, so a formally empty shell has one too.", "Energies are from the Fermi level, and states are counted down to −12 eV, or −17 for La 5d, Sc 3d and S 3p. A shell may have gaps between its marks, so its centre is a mean and needn't be a level. Weight in a distant band can pull a mark far out, and the centre too.", "Densities of states are of both spins, and are converged to about 5%, except beside narrow peaks and in dips. Those at the Fermi level are averaged over about 0.1 eV, so beside a steep edge they take in its tail.", "The rest of the states lies in shells that aren't named, such as most elements' outer s, or in no orbital, as between the atoms. Most metals' empty p shells aren't projected on, so their neighbours' counts and shares take in part of that weight.", "The d shells of La and Sc are wide enough to take in part of the neighbours' states, so their weight in the filled states and at the Fermi level can be too high.", "The f shell of La is empty in the free atom, so its count is mixed in from other states, and its weight in the filled states and at the Fermi level depends much on the projection."], "caution": "The crystal's structure or ground state is in some doubt; see the notes after the results.", "structure": {"cell": {"a": 12.622, "b": 3.897, "c": 11.829, "beta": 104.9}, "sites": [["La", "2a", 0, 0, 0], ["La", "2a", 0.1845, 0, 0.7528], ["La", "2a", 0.5787, 0, 0.3718], ["Sc", "2a", 0.7791, 0, 0.1595], ["Sc", "2a", 0.882, 0, 0.567], ["S", "2a", 0.1618, 0, 0.2193], ["S", "2a", 0.235, 0, 0.5203], ["S", "2a", 0.3935, 0, 0.1061], ["S", "2a", 0.5288, 0, 0.6147], ["S", "2a", 0.6481, 0, 0.9394], ["S", "2a", 0.8575, 0, 0.7735], ["S", "2a", 0.9084, 0, 0.3618]], "relaxed_in": "r²SCAN", "starting_structure": "a guess, made by putting other elements into another crystal's structure, and relaxing or resizing it with learned potentials"}, "values": {"filled_shells": {"La 5d": {"electrons_per_atom": 1.8, "centre_eV": null, "lower_mark_eV": null, "upper_mark_eV": -2.1}, "La 4f": {"electrons_per_atom": 0.2, "centre_eV": -3.34, "lower_mark_eV": -4.7, "upper_mark_eV": -1.5}, "Sc 3d": {"electrons_per_atom": 1.6, "centre_eV": null, "lower_mark_eV": null, "upper_mark_eV": -1.2}, "S 3p": {"electrons_per_atom": 4.7, "centre_eV": -4.04, "lower_mark_eV": -5.4, "upper_mark_eV": -2.8}}, "states_at_the_fermi_level_per_eV_per_atom": 0.14, "mean_states_per_eV_per_atom_in_ranges_from_the_fermi_level": {"−1.5 to 0 eV": 0.056, "−0.3 to 0 eV": 0.14, "0 to 0.3 eV": 0.14, "0 to 1.5 eV": 0.89}, "shares_at_the_fermi_level_percent": {"Sc 3d": 43, "La 5d": 37, "La 4f": 9, "S 3p": 7, "the rest": 5}, "states_at_the_fermi_level_per_eV_per_atom_of_its_element": {"La 5d": 0.2, "La 4f": 0.048, "Sc 3d": 0.35, "S 3p": 0.016}}, "ground_state": {"method": "r²SCAN", "program": "our DFT code", "energy_above_hull_meV_per_atom": 17, "magnetic_order": "none"}, "notes_on_the_results": {"notes": ["Part of La 5d lies far down, among the s bands, which pull its lower mark down to −12.9 eV, and can pull its centre too, which comes out at −5.05 eV, so neither is given as a value.", "Part of Sc 3d lies far down, among the s bands, which pull its lower mark down to −9.7 eV, and can pull its centre too, which comes out at −4.13 eV, so neither is given as a value.", "Within 1.5 eV of the Fermi level the density of states, per eV and atom and averaged over about 0.1 eV, is highest (2.96) at the upper end of that range. Unaveraged, it is under 0.002, as in a gap or a very light band, from about −2.07 to −0.97 eV.", "The remaining notes are on the crystal's structure and ground state.", "Learned potentials relaxed some other structures of this formula and put them higher, and DFT didn't calculate them, so one may still be lower."]}, "run_times": {"this_property": ["Our DFT code, r²SCAN single point with density of states (12 atoms, 300 k-points, 1,944-point k-mesh for the density of states): 1.9 min on 16 vCPUs (AMD EPYC)."]}}